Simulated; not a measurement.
{"series": "Diffusion of Ru along interfaces of Mo (bcc)", "what_changes": "the liner or cap", "about": "These values are gathered from the members' own records, and the series may have further members that aren't given here. A pair of members is compared in the methods that have both. The methods disagree on it if two put it in opposite orders, each by more than any stated margin, and it's otherwise too close to tell if one is within that margin. Signs are counted likewise. A percentage is null where the mean size is within the margin. Agreement between methods doesn't show that they're right.", "quantities": [{"quantity": "activation energy in the easiest direction, in eV", "methods_and_checks": ["r²SCAN forms and saddles in the DFT code, from a learned potential's search, with the other methods as single points on those structures, scaled to their own lattices. They're at 0 K, with one defect in a small periodic cell. Each activation energy counts from the lowest state in its own cell, so an interface that binds the mover can have a higher one than the crystal and still carry more. H, B, C, N and O were made to travel only as interstitials. Guests weren't tried inside the liner or cap. This sort missed its lab check, of activation energies along wires' interfaces. Differences between liners or caps were off by 0.39 eV, or 128% of their measured size. Real liners and caps are often amorphous, and ours are crystals."], "members": [{"member": "coincidence interface of Mo(001) with TiN(001)", "r²SCAN": 3.49, "PBEsol": 3.43, "RPBE": 3.13}, {"member": "coincidence interface of Mo(110) with Si-terminated 3C-SiC(111)", "r²SCAN": 2.55, "PBEsol": 2.74, "RPBE": 2.47}, {"member": "coincidence interface of Mo(110) with Ta-terminated WC-type TaN(0001)", "r²SCAN": 4.17, "PBEsol": 4.03, "RPBE": 3.76}, {"member": "coincidence interface of Mo(110) with Ti-terminated TiN(111)", "r²SCAN": 4.01, "PBEsol": 3.88, "RPBE": 3.61}, {"member": "coincidence interface of Mo(110) with β-Si3N4(0001)", "r²SCAN": 4.18, "PBEsol": 3.93, "RPBE": 3.69}], "agreement": {"margin": 0.05, "all methods": {"on_each_member's_sign": {"agree": 5, "disagree": 0}, "on_each_pair's_order": {"agree": 8, "disagree": 0, "too_close_to_tell": 2}}, "PBEsol against r²SCAN": {"on_each_member's_sign": {"agree": 5, "disagree": 0}, "on_each_pair's_order": {"agree": 8, "disagree": 0, "too_close_to_tell": 2}, "mean_difference": -0.078, "mean_absolute_difference_as_percent_of_the_mean_size": 4.2, "mean_absolute_difference_in_changes_between_members_as_percent_of_their_mean_size": 24.4}, "RPBE against r²SCAN": {"on_each_member's_sign": {"agree": 5, "disagree": 0}, "on_each_pair's_order": {"agree": 9, "disagree": 0, "too_close_to_tell": 1}, "mean_difference": -0.348, "mean_absolute_difference_as_percent_of_the_mean_size": 9.5, "mean_absolute_difference_in_changes_between_members_as_percent_of_their_mean_size": 22.1}}}, {"quantity": "segregation energy of the lowest state, in eV (negative where it's bound)", "methods_and_checks": ["r²SCAN forms and saddles in the DFT code, from a learned potential's search, with the other methods as single points on those structures, scaled to their own lattices. They're at 0 K, with one defect in a small periodic cell. Each activation energy counts from the lowest state in its own cell, so an interface that binds the mover can have a higher one than the crystal and still carry more. H, B, C, N and O were made to travel only as interstitials. Guests weren't tried inside the liner or cap. This sort missed its lab check, of activation energies along wires' interfaces. Differences between liners or caps were off by 0.39 eV, or 128% of their measured size. Real liners and caps are often amorphous, and ours are crystals."], "members": [{"member": "coincidence interface of Mo(001) with TiN(001)", "r²SCAN": -2.03, "PBEsol": -1.84, "RPBE": -1.83}, {"member": "coincidence interface of Mo(110) with Si-terminated 3C-SiC(111)", "r²SCAN": -0.71, "PBEsol": -0.66, "RPBE": -0.67}, {"member": "coincidence interface of Mo(110) with Ta-terminated WC-type TaN(0001)", "r²SCAN": -0.6, "PBEsol": -0.58, "RPBE": -0.57}, {"member": "coincidence interface of Mo(110) with Ti-terminated TiN(111)", "r²SCAN": -0.64, "PBEsol": -0.59, "RPBE": -0.59}, {"member": "coincidence interface of Mo(110) with β-Si3N4(0001)", "r²SCAN": -1.38, "PBEsol": -1.33, "RPBE": -1.28}], "agreement": {"margin": 0.05, "all methods": {"on_each_member's_sign": {"agree": 5, "disagree": 0}, "on_each_pair's_order": {"agree": 9, "disagree": 0, "too_close_to_tell": 1}}, "PBEsol against r²SCAN": {"on_each_member's_sign": {"agree": 5, "disagree": 0}, "on_each_pair's_order": {"agree": 9, "disagree": 0, "too_close_to_tell": 1}, "mean_difference": 0.072, "mean_absolute_difference_as_percent_of_the_mean_size": 6.7, "mean_absolute_difference_in_changes_between_members_as_percent_of_their_mean_size": 9.4}, "RPBE against r²SCAN": {"on_each_member's_sign": {"agree": 5, "disagree": 0}, "on_each_pair's_order": {"agree": 9, "disagree": 0, "too_close_to_tell": 1}, "mean_difference": 0.084, "mean_absolute_difference_as_percent_of_the_mean_size": 7.8, "mean_absolute_difference_in_changes_between_members_as_percent_of_their_mean_size": 11.1}}}, {"quantity": "activation energy in the easiest direction less the perfect crystal's, in eV", "methods_and_checks": ["r²SCAN forms and saddles in the DFT code, from a learned potential's search, with the other methods as single points on those structures, scaled to their own lattices. They're at 0 K, with one defect in a small periodic cell. Each activation energy counts from the lowest state in its own cell, so an interface that binds the mover can have a higher one than the crystal and still carry more. H, B, C, N and O were made to travel only as interstitials. Guests weren't tried inside the liner or cap. This sort missed its lab check, of activation energies along wires' interfaces. Differences between liners or caps were off by 0.39 eV, or 128% of their measured size. Real liners and caps are often amorphous, and ours are crystals."], "members": [{"member": "coincidence interface of Mo(001) with TiN(001)", "r²SCAN": -0.43, "PBEsol": -0.33, "RPBE": -0.37}, {"member": "coincidence interface of Mo(110) with Si-terminated 3C-SiC(111)", "r²SCAN": -1.38, "PBEsol": -1.02, "RPBE": -1.03}, {"member": "coincidence interface of Mo(110) with Ta-terminated WC-type TaN(0001)", "r²SCAN": 0.24, "PBEsol": 0.27, "RPBE": 0.26}, {"member": "coincidence interface of Mo(110) with Ti-terminated TiN(111)", "r²SCAN": 0.09, "PBEsol": 0.13, "RPBE": 0.11}, {"member": "coincidence interface of Mo(110) with β-Si3N4(0001)", "r²SCAN": 0.26, "PBEsol": 0.17, "RPBE": 0.19}], "agreement": {"margin": 0.05, "all methods": {"on_each_member's_sign": {"agree": 5, "disagree": 0}, "on_each_pair's_order": {"agree": 8, "disagree": 0, "too_close_to_tell": 2}}, "PBEsol against r²SCAN": {"on_each_member's_sign": {"agree": 5, "disagree": 0}, "on_each_pair's_order": {"agree": 8, "disagree": 0, "too_close_to_tell": 2}, "mean_difference": 0.088, "mean_absolute_difference_as_percent_of_the_mean_size": 25.8, "mean_absolute_difference_in_changes_between_members_as_percent_of_their_mean_size": 24.6}, "RPBE against r²SCAN": {"on_each_member's_sign": {"agree": 5, "disagree": 0}, "on_each_pair's_order": {"agree": 9, "disagree": 0, "too_close_to_tell": 1}, "mean_difference": 0.076, "mean_absolute_difference_as_percent_of_the_mean_size": 21.7, "mean_absolute_difference_in_changes_between_members_as_percent_of_their_mean_size": 22.3}}}, {"quantity": "activation energy of that mover's dilute flux in the easiest direction less the perfect crystal's, in eV (with the segregation energy counted)", "methods_and_checks": ["r²SCAN forms and saddles in the DFT code, from a learned potential's search, with the other methods as single points on those structures, scaled to their own lattices. They're at 0 K, with one defect in a small periodic cell. Each activation energy counts from the lowest state in its own cell, so an interface that binds the mover can have a higher one than the crystal and still carry more. H, B, C, N and O were made to travel only as interstitials. Guests weren't tried inside the liner or cap. This sort missed its lab check, of activation energies along wires' interfaces. Differences between liners or caps were off by 0.39 eV, or 128% of their measured size. Real liners and caps are often amorphous, and ours are crystals."], "members": [{"member": "coincidence interface of Mo(001) with TiN(001)", "r²SCAN": -2.46, "PBEsol": -2.17, "RPBE": -2.2}, {"member": "coincidence interface of Mo(110) with Si-terminated 3C-SiC(111)", "r²SCAN": -2.09, "PBEsol": -1.68, "RPBE": -1.71}, {"member": "coincidence interface of Mo(110) with Ta-terminated WC-type TaN(0001)", "r²SCAN": -0.37, "PBEsol": -0.31, "RPBE": -0.31}, {"member": "coincidence interface of Mo(110) with Ti-terminated TiN(111)", "r²SCAN": -0.55, "PBEsol": -0.46, "RPBE": -0.48}, {"member": "coincidence interface of Mo(110) with β-Si3N4(0001)", "r²SCAN": -1.12, "PBEsol": -1.16, "RPBE": -1.09}], "agreement": {"margin": 0.05, "all methods": {"on_each_member's_sign": {"agree": 5, "disagree": 0}, "on_each_pair's_order": {"agree": 10, "disagree": 0}}, "PBEsol against r²SCAN": {"on_each_member's_sign": {"agree": 5, "disagree": 0}, "on_each_pair's_order": {"agree": 10, "disagree": 0}, "mean_difference": 0.162, "mean_absolute_difference_as_percent_of_the_mean_size": 13.5, "mean_absolute_difference_in_changes_between_members_as_percent_of_their_mean_size": 19.8}, "RPBE against r²SCAN": {"on_each_member's_sign": {"agree": 5, "disagree": 0}, "on_each_pair's_order": {"agree": 10, "disagree": 0}, "mean_difference": 0.16, "mean_absolute_difference_as_percent_of_the_mean_size": 12.1, "mean_absolute_difference_in_changes_between_members_as_percent_of_their_mean_size": 15.7}}}]}